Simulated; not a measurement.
{"property": "nucleation of a metal on a surface: a small cluster, flat against heaped", "metal": "Zn", "atoms": 5, "substrate": "monolayer MoTe₂", "series": ["Zn clusters on monolayer MoTe₂, by the number of atoms", "Clusters of 5 atoms on monolayer MoTe₂, by the metal", "Clusters of 5 Zn atoms, by the substrate"], "slab": "It's one free-standing layer. Its cell has 48 atoms.", "method": "Plane-wave PAW DFT, with a dipole correction, a 2×2 k-mesh and 0.03 eV of Gaussian smearing, from which the energies are extrapolated to none. r²SCAN+rVV10 (cutoff 450 eV) chose the structures. PBEsol (420 eV) and rev-vdW-DF2 (420 eV) relaxed those again wherever they give a value, with no wider search. Each of these has its own lattice constant. In the DFT code each final energy had a search for lower electronic states with collinear spins, which doesn't try every magnetic order. There is no spin–orbit, zero-point or thermal term, and no vibrations were calculated. The free atom is in each method's lowest state, which needn't be the real atom's.", "search": "The learned potentials PET-MAD-S v1.6.0 and PET-OMat-S v1.0.0 (with D3) and a third one relaxed 470 random, grown and altered starts, and any that split or came within 4.3 Å of its periodic image was dropped. r²SCAN+rVV10 at 450 eV on a 1×1 k-mesh shifted off Γ began to relax 22 of their low structures, and went on with 8, of which 3 had the full settings. A potential also chose some of the relaxations' steps, but every structure here ends on DFT's own forces (at most 0.06 eV/Å, or 0.08 in the other relaxed methods).", "definitions": "A cluster is heaped if an atom sits on top of others, or stands over 1.2 Å above one and clearly further from the slab, so an upright one counts. Any other is called flat, and can be tilted, puckered or even three-dimensional. Either may be a saddle. One under which a bond of the slab has parted counts apart, as reacted. Reactions, alloying and defects weren't searched for. But for their difference, the energies are of the lower of flat and heaped, and a positive binding is a gain.", "known_errors": "This method missed our own marks against measurements. In r²SCAN+rVV10, dimers' binding on metals had a median error of 47% (0.09 eV; always guessing the measured median gives 34%), too strong in 6 of 14, with the right sign in 10 of 11 changes over 0.1 eV. Lone atoms' binding, nearly all on metals, had a median error of 26% (0.53 eV; always guessing the measured median gives 15%), too strong in 21 of 26, with the right sign in 48 of 62 changes over 0.1 eV. Whether the flat cluster of six is the lower gave the observed wetting in 50 of 59 pairs, and wrongly said 'wets' in 9 and 'does not wet' in 0, while guessing that metals alone are wetted gets 50. No nitride, silica or passivated face was among these. A search of twice the effort from another seed, on 25 random pairs of this sort, ended over 0.1 eV lower for 8 of 129 structures and as much higher for 1 (by at most 1.2 eV, or 11% of that one's binding against free atoms). It found 6 forms that the first hadn't, and missed 3. With a denser mesh (and a metal one layer thicker) or a wider sheet, the binding per atom of 12 clusters of four against free atoms moved by at most 0.09 eV (2%). Heaped less flat moved by at most 0.11 eV (10% of its mean size), but for one case whose new search missed the lowest heap, by 2.0 eV.", "energies_eV": {"heaped less flat, for the whole cluster (positive if flat is lower)": {"r²SCAN+rVV10": 0.16, "PBEsol": 0.19, "rev-vdW-DF2": 0.13}, "binding per atom, against lone adatoms": {"r²SCAN+rVV10": 0.36, "PBEsol": 0.36, "rev-vdW-DF2": 0.18}, "binding of the last atom, against a lone adatom": {"r²SCAN+rVV10": 0.54, "PBEsol": 0.55, "rev-vdW-DF2": 0.31}, "energy per atom over the bulk metal": {"r²SCAN+rVV10": 1.12, "PBEsol": 1.02, "rev-vdW-DF2": 0.77}, "binding per atom, against free atoms": {"r²SCAN+rVV10": 0.57, "PBEsol": 0.56, "rev-vdW-DF2": 0.34}, "binding against two clusters, of 3 and 2 atoms": {"r²SCAN+rVV10": 0.7, "PBEsol": 0.65, "rev-vdW-DF2": 0.37}}, "agreement_on_the_sign": {"heaped less flat, for the whole cluster (positive if flat is lower)": "all 3 methods agree", "binding per atom, against lone adatoms": "all 3 methods agree"}, "structures_in_r²SCAN+rVV10": {"surface_cell_ang": [[14.16, 0.0], [7.08, 12.26]], "flat": {"shape": "planar", "raised_atoms": 0, "distances_between_neighbours_ang": [2.53, 2.53, 2.57, 2.59, 2.65, 2.89, 3.03], "each_atom's_nearest_in_the_slab_ang": ["Te 3.07, Te 3.40", "Te 3.11", "Te 3.12", "Te 3.07, Te 3.32, Te 3.44", "Te 3.14, Te 3.60"], "heights_over_the_clean_slab's_highest_atom_but_H_ang": [2.67, 2.8, 2.87, 2.52, 2.83], "largest_move_of_a_slab_atom_but_H_ang": 0.05, "bader_charge_e": 0.26, "atoms'_Hirshfeld_moments_muB": [0.0, 0.0, 0.0, 0.0, 0.0], "moment_of_the_cell_muB": 0.0, "highest_filled_and_lowest_empty_level_on_the_mesh_from_the_vacuum_eV": [-4.72, -3.84], "binding_within_the_cluster_lifted_off_and_frozen_eV": 0.98, "binding_of_that_frozen_cluster_to_the_slab_eV": 1.84, "distance_to_its_periodic_image_ang": 9.1, "atoms_from_its_middle_ang": ["Zn 1.19 1.46 -0.07", "Zn -1.45 1.36 0.06", "Zn 2.60 -0.64 0.13", "Zn 0.12 -1.21 -0.22", "Zn -2.45 -0.97 0.09"], "nearest_slab_atoms_ang": ["Te -0.01 -2.93 -2.75", "Te 1.75 0.12 -2.78", "Te -1.76 0.12 -2.78", "Te 0.00 3.19 -2.75"]}, "heaped": {"shape": "three-dimensional", "raised_atoms": 1, "distances_between_neighbours_ang": [2.55, 2.56, 2.59, 2.6, 2.61, 2.61, 2.62], "each_atom's_nearest_in_the_slab_ang": ["Te 3.27", "Te 3.52", "Te 5.30", "Te 3.62", "Te 3.18, Te 3.20, Te 3.23"], "heights_over_the_clean_slab's_highest_atom_but_H_ang": [2.74, 3.33, 5.16, 3.2, 2.46], "largest_move_of_a_slab_atom_but_H_ang": 0.04, "bader_charge_e": 0.16, "atoms'_Hirshfeld_moments_muB": [0.0, 0.0, 0.0, 0.0, 0.0], "moment_of_the_cell_muB": 0.0, "highest_filled_and_lowest_empty_level_on_the_mesh_from_the_vacuum_eV": [-4.96, -3.95], "binding_within_the_cluster_lifted_off_and_frozen_eV": 1.74, "binding_of_that_frozen_cluster_to_the_slab_eV": 0.93, "distance_to_its_periodic_image_ang": 9.4, "atoms_from_its_middle_ang": ["Zn 0.52 -1.82 -0.64", "Zn 2.03 0.15 -0.05", "Zn 0.46 -0.86 1.78", "Zn -0.53 0.53 -0.18", "Zn -2.49 2.00 -0.92"], "nearest_slab_atoms_ang": ["Te -2.53 -0.02 -3.38", "Te -0.75 3.08 -3.38", "Te -4.30 3.07 -3.36", "Te -0.77 -3.07 -3.38", "Te 1.01 0.02 -3.41"]}}, "lone_adatom": {"binding_against_the_free_atom_eV": {"r²SCAN+rVV10": 0.21, "PBEsol": 0.2, "rev-vdW-DF2": 0.15}, "in_r²SCAN+rVV10": {"each_atom's_nearest_in_the_slab_ang": ["Te 3.48"], "heights_over_the_clean_slab's_highest_atom_but_H_ang": [2.81], "largest_move_of_a_slab_atom_but_H_ang": 0.02, "bader_charge_e": 0.04, "atoms'_Hirshfeld_moments_muB": [0.0], "moment_of_the_cell_muB": 0.0, "highest_filled_and_lowest_empty_level_on_the_mesh_from_the_vacuum_eV": [-5.22, -3.84]}}, "free_atom's_unpaired_electrons": {"r²SCAN+rVV10": 0.0, "PBEsol": 0.0, "rev-vdW-DF2": 0.0, "HSE06+D3(BJ)": 0.0}, "bulk_metal_cohesive_energy_eV": {"r²SCAN+rVV10": 1.69, "PBEsol": 1.58, "rev-vdW-DF2": 1.1}, "clean_slab_in_r²SCAN+rVV10": {"band_edges_from_the_vacuum_on_a_3x3_mesh_through_Gamma_eV": [-5.07, -3.9]}, "other_runs": "Those of the lone adatom, the clean slab and the other references are in this pair's record of two atoms, and each smaller cluster's in its own.", "run_times": ["relaxations with a learned potential, and not DFT, 5 runs (53 atoms): 1 to 20 s each on one shared H100.", "search for a cluster's structures on the learned potential PET-MAD-S v1.6.0 (53 atoms): 270 s on 8 vCPUs (AMD EPYC).", "search for a cluster's structures on the learned potential PET-OMat-S v1.0.0 (53 atoms): 123 s on 8 vCPUs (Intel Xeon).", "r²SCAN+rVV10 points of a first look at a cluster, in the DFT code, 8 runs (53 atoms): 11 to 18 s each on one H100.", "r²SCAN+rVV10 points of a first look at a cluster (first steps chosen on PET-OMat-S v1.0.0, corrected to them), in the DFT code, 7 runs (53 atoms): 17 to 22 s each on one H100.", "r²SCAN+rVV10 points of a first look at a cluster (first steps chosen on PET-MAD-S v1.6.0, corrected to them), in the DFT code, 7 runs (53 atoms): 19 to 24 s each on one H100.", "r²SCAN+rVV10 points that relax a cluster (first steps chosen on PET-OMat-S v1.0.0, corrected to them), in the DFT code, 3 runs (53 atoms): 18 to 32 s each on one H100.", "r²SCAN+rVV10 points that relax a cluster (first steps chosen on PET-MAD-S v1.6.0, corrected to them), in the DFT code, 3 runs (53 atoms): 15 to 17 s each on one H100.", "r²SCAN+rVV10 points that relax a cluster, in the DFT code, 2 runs (53 atoms): 11 to 14 s each on one H100.", "r²SCAN+rVV10 points that relax a cluster, with the search for lower states (first steps chosen on PET-OMat-S v1.0.0, corrected to them), in the DFT code, 2 runs (53 atoms): 27 to 28 s each on one H100.", "r²SCAN+rVV10 points that relax a cluster, with the search for lower states (first steps chosen on PET-MAD-S v1.6.0, corrected to them), in the DFT code (53 atoms): 32 s on one H100.", "PBEsol points that relax a cluster, with the search for lower states (first steps chosen on PET-OMat-S v1.0.0, corrected to them), in the DFT code, 2 runs (53 atoms): 21 to 22 s each on one H100.", "rev-vdW-DF2 points that relax a cluster, with the search for lower states (first steps chosen on PET-OMat-S v1.0.0, corrected to them), in the DFT code, 2 runs (53 atoms): 25 to 28 s each on one H100.", "r²SCAN+rVV10 single points of a cluster lifted off its slab, with the search for lower states, in the DFT code, 2 runs (5 atoms): 9 to 12 s each on one H100."]}